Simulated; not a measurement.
{"solid": "TiP2", "about": "A crystal that was tested as a rival to conductors in their atomic layer deposition. It may be unstable, or no solid at these temperatures. It was relaxed from a database's structure, with no shaking. No other forms were searched, so this needn't be the lowest or the usual one.", "method": "Plane-wave PAW DFT, with no Hubbard U or spin–orbit coupling. rev-vdW-DF2 made the structures, and the other functionals are single points on those. Each energy had a search for lower electronic states, and is extrapolated to no smearing. optB88-vdW is close kin to rev-vdW-DF2, so their agreement shows little, and RPBE has no dispersion, which leaves layered and molecular crystals strained or unbound. Every functional's thermal terms come from rev-vdW-DF2's harmonic phonons (by phonopy), at a fixed volume, with no electronic, magnetic or configurational entropy. Melting, sublimation and other changes of phase are ignored.", "lab_check": "This sort of solid hasn't been checked against measurements here.", "formation_in_eV_an_atom": {"from": "solid Ti and black phosphorus", "static_energy": {"rev-vdW-DF2": -0.882, "r²SCAN+rVV10": -0.926, "optB88-vdW": -0.829, "RPBE": -0.812}, "agreement_on_that": "The methods agree on the sign, and range over 0.11 eV an atom, or 13% of their mean.", "enthalpy_at_298_K": {"rev-vdW-DF2": -0.881, "r²SCAN+rVV10": -0.925, "optB88-vdW": -0.827, "RPBE": -0.811}, "free_energy_at_200_°C": {"rev-vdW-DF2": -0.856, "r²SCAN+rVV10": -0.9, "optB88-vdW": -0.802, "RPBE": -0.786}, "free_energy_at_300_°C": {"rev-vdW-DF2": -0.85, "r²SCAN+rVV10": -0.895, "optB88-vdW": -0.797, "RPBE": -0.78}, "free_energy_at_400_°C": {"rev-vdW-DF2": -0.845, "r²SCAN+rVV10": -0.889, "optB88-vdW": -0.792, "RPBE": -0.775}}, "in_rev-vdW-DF2": {"space_group": "Pnma (62)", "volume_in_Å³_an_atom": 14.23, "shortest_distances_in_Å": {"P–P": 2.348, "P–Ti": 2.52, "Ti–Ti": 3.351}, "structure": {"cell": {"a_Å": 6.175, "b_Å": 3.351, "c_Å": 8.252, "alpha": 90.0, "beta": 90.0, "gamma": 90.0}, "fractional_positions": "Ti 0.7654 0.2500 0.3337; Ti 0.2346 0.7500 0.6663; Ti 0.2654 0.2500 0.1663; Ti 0.7346 0.7500 0.8337; P 0.4159 0.2500 0.8622; P 0.5841 0.7500 0.1378; P 0.9159 0.2500 0.6378; P 0.0841 0.7500 0.3622; P 0.1219 0.7500 0.9597; P 0.8781 0.2500 0.0403; P 0.6219 0.7500 0.5403; P 0.3781 0.2500 0.4597"}, "phonons": {"atoms_in_the_supercell": 48, "highest_in_cm⁻¹_with_no_LO–TO_splitting": 417, "zero_point_energy_in_eV_an_atom": 0.051, "entropy_at_298_K_in_J/K_a_mole_of_formula_units": 62.3}}, "run_times": ["rev-vdW-DF2 relaxation of a crystal (12 atoms): 14 s on 16 vCPUs (AMD EPYC).", "rev-vdW-DF2 single point, with a search for lower electronic states (12 atoms): 19 s on 16 vCPUs (AMD EPYC).", "r²SCAN+rVV10 single point, with a search for lower electronic states (12 atoms): 32 s on 16 vCPUs (AMD EPYC).", "optB88-vdW single point, with a search for lower electronic states (12 atoms): 21 s on 16 vCPUs (AMD EPYC).", "RPBE single point, with a search for lower electronic states (12 atoms): 20 s on 16 vCPUs (AMD EPYC).", "rev-vdW-DF2 forces for phonopy's finite displacements, in the DFT code (48 atoms): 157 s on 16 vCPUs (AMD EPYC)."]}